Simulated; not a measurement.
{"formula": "Rb2TiSeS2", "space_group": "Cmcm", "property": "Bader charges", "method": {"name": "r²SCAN+rVV10, with Bader's analysis of the density", "program": "our DFT code", "known_error": "In our tests on over 100 crystals, our DFT code's and VASP's mean charges of an element differed by 0.01 e in the median, and by about 0.3 e at most, in perchlorates, where our DFT code's match a calculation with all the electrons."}, "notes": ["A Bader charge is not an oxidation state: in a salt it's usually smaller, and in an alloy it also counts how the atoms share the space.", "Our own script averages the atoms' charges, and gives any maximum of the density on a bond between two like atoms of a non-metal or metalloid to those atoms.", "The remaining notes are on the crystal's structure and ground state.", "The gap in r²SCAN+rVV10 is typically 20 to 30% too narrow, by our tests."], "caution": "The crystal's structure or ground state is in some doubt; see the notes after the results.", "values": {"mean_charges_e": {"Rb": 0.82, "Ti": 1.8, "Se": -1.13, "S": -1.15}, "mean_basin_volumes_Å3": {"Rb": 28.1, "Ti": 9.8, "Se": 44.7, "S": 30.9}}, "structure": {"cell": {"a": 11.843, "b": 8.968, "c": 6.497}, "sites": [["Rb", "8g", 0.1584, 0.1719, 0.25], ["Ti", "4c", 0, 0.5772, 0.25], ["Se", "4c", 0, 0.8401, 0.25], ["S", "8e", 0.3639, 0, 0]], "relaxed_in": "r²SCAN+rVV10", "starting_structure": "a guess, made by putting other elements into another crystal's structure, and relaxing or resizing it with learned potentials"}, "ground_state": {"method": "r²SCAN+rVV10", "program": "our DFT code", "energy_above_hull_meV_per_atom": 0, "magnetic_order": "none"}, "notes_on_the_results": {"notes": ["The remaining notes are on the crystal's structure and ground state.", "Learned potentials relaxed some other structures of this formula and put them higher, and DFT didn't calculate them, so one may still be lower."]}, "run_times": {"this_property": ["Our DFT code, r²SCAN+rVV10 single point with Bader charges (12 atoms, 144 k-points): 49 s on 4 vCPUs (Intel Xeon)."]}}